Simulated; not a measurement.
{"title": "Diffusion of F through Ag, as an interstitial", "series": ["F in elemental metals, between the sites", "Light impurities in Ag, between the sites"], "method": "Plane-wave PAW DFT in VASP 6.6.1, in a neutral periodic cell of the ideal crystal, of fixed size, with no spin–orbit coupling. The supercells have no spin, though PBEsol tested the guest's main structures for a moment. The learned potentials PET-MAD-S 1.6 and PET-OMat-S 1.0 proposed structures and shaped the optimiser's steps, and give none of the values. r²SCAN relaxed them with quicker settings: a coarse 2×2×2 k-mesh, a smearing of 0.2 eV, a cutoff of 400 eV, and softer PAW datasets, some with fewer semicore shells. Those also gave the guest's force constants, by central differences with the host held still. Its final energies are single points at 500 eV, with the recommended or harder datasets, on a 5×5×5 mesh in the coarse mesh's density (Harris's energy), extrapolated from a smearing of 0.1 eV to none. For those each structure was given any symmetry that it had within 0.1 Å, and stretched to those datasets' lattice, which was relaxed at 800 eV. r²SCAN+rVV10, PBEsol and RPBE gave single points at those structures on the coarse mesh, stretched to each one's own lattice (for r²SCAN+rVV10 only to first order, by the pressure), and take r²SCAN's correction for the mesh and its force constants. Each relaxed its own gases and elements.", "search": "Between them the potentials found 6 forms and tried 43 paths. r²SCAN's runs on those that could matter numbered 3 for single points, 1 for relaxations and 1 for searches for saddles. Each new saddle that converged was followed down to its ends. Twenty random cases were searched again, harder and from another seed but with the same potentials. They gave no path that was over 0.02 eV (1%) lower. The guest may push out a host atom that stays near, but the crystal has no other defect. In a real film, grain boundaries are often much faster than the lattice.", "definitions": "A migration barrier is the highest saddle of the lowest path found on which the guest can travel without end in those directions, over its lowest form. Directions are on the conventional cell's three axes. The diffusivity is a lone interstitial's, from harmonic transition-state theory for each hop found, summed over the crystal's network of them. It counts only the guest's own vibrations, and leaves out the host's, tunnelling, recrossing, expansion, melting and changes of phase. The theory fails where a barrier is under a few kT, and an error of 0.1 eV is 0.75 decades at 400 °C. The activation energy and D₀ are those of the tangent to ln D against 1/kT. The permeability is the interstitials' steady flux times a film's thickness, with 1 bar of each named gas on one side and no guest on the other. It assumes a dilute solution, surfaces in equilibrium with the gases, and that no compound of the guest forms, so under a reactive gas it's only a coefficient, to be scaled down to the guest's real activity. A relaxation volume is the defect's swelling of the crystal at a fixed shape: the rise in the cell's pressure times its volume, over the bulk modulus for an even scaling of the perfect crystal. A free crystal's can differ much where the crystal is anisotropic or its atoms shift under pressure, and a small one even in sign. The strain energy is roughly what the even swelling would release, and hasn't been taken off.", "known_errors": "We found no sound measurement for this sort of guest and host, so these values are unchecked. In tests, a still finer mesh moved barriers by up to 0.04 eV (3%) in eight cases, harder datasets at 600 eV by up to 0.01 eV (1%) in six, and a self-consistent density by as much in five. The fine mesh's own correction can be 0.2 eV (about 10%), so the path that the coarse one chose may not be quite the lowest. The cell's size wasn't tested. Relaxation volumes come from the coarse mesh, and were up to 12% off for five interstitials, and probably about 20% for copper's vacancy, though one doubtful test gave 50%. A hop that seemed to lie well under the highest had only one single point, which can miss its top.", "host": {"name": "Ag", "structure": "face-centred cubic", "space_group": "Fm-3m (225)", "r²SCAN lattice constants, Å": [4.106, 4.106, 4.106], "r²SCAN bulk modulus, under a uniform stretch with no relaxation, GPa": 104, "supercell": "108 sites, about 12 Å or more from their images"}, "traps": "In r²SCAN, a vacancy binds this guest by 1.27 eV. With vacancies in equilibrium, r²SCAN has only about 10^-6 of the guests as interstitials at 400 °C. So a measured diffusivity would be that much lower, unless the guest moves faster with vacancies, which wasn't calculated. Such traps lower the effective diffusivity, but not the steady permeation by interstitials.", "values": {"migration barrier in all three dimensions, eV": {"static": {"r²SCAN": 0.31, "r²SCAN+rVV10": 0.34, "PBEsol": 0.31, "RPBE": 0.21}, "with zero-point energies": {"r²SCAN": 0.31, "r²SCAN+rVV10": 0.34, "PBEsol": 0.31, "RPBE": 0.21}}, "agreement": "r²SCAN, r²SCAN+rVV10, PBEsol and RPBE put the lowest static barrier from 0.21 to 0.34 eV, a spread of 42% of r²SCAN's value. Only r²SCAN is at its own minimum and saddle, which may explain part of that.", "diffusivity": {"log₁₀ D, with D in m²/s": {"100 °C": {"r²SCAN": -10.7, "r²SCAN+rVV10": -11.1, "PBEsol": -10.7, "RPBE": -9.3}, "400 °C": {"r²SCAN": -8.8, "r²SCAN+rVV10": -9.0, "PBEsol": -8.8, "RPBE": -8.0}, "800 °C": {"r²SCAN": -7.9, "r²SCAN+rVV10": -8.0, "PBEsol": -7.9, "RPBE": -7.4}}, "activation energy at 400 °C, eV": {"r²SCAN": 0.31, "r²SCAN+rVV10": 0.34, "PBEsol": 0.32, "RPBE": 0.21}, "log₁₀ D₀ at 400 °C, with D₀ in m²/s": {"r²SCAN": -6.4, "r²SCAN+rVV10": -6.4, "PBEsol": -6.4, "RPBE": -6.4}}, "log₁₀ of the permeability, in atoms m⁻¹ s⁻¹": {"under F₂": {"100 °C": {"r²SCAN": 30.8, "r²SCAN+rVV10": 30.4, "PBEsol": 22.1, "RPBE": 26.4}, "400 °C": {"r²SCAN": 25.2, "r²SCAN+rVV10": 25.0, "PBEsol": 20.4, "RPBE": 22.8}, "800 °C": {"r²SCAN": 22.7, "r²SCAN+rVV10": 22.6, "PBEsol": 19.7, "RPBE": 21.2}}, "under HF and H₂": {"100 °C": {"r²SCAN": -6.7, "r²SCAN+rVV10": -7.0, "PBEsol": -15.0, "RPBE": -9.3}, "400 °C": {"r²SCAN": 4.3, "r²SCAN+rVV10": 4.2, "PBEsol": -0.3, "RPBE": 2.9}, "800 °C": {"r²SCAN": 9.5, "r²SCAN+rVV10": 9.4, "PBEsol": 6.6, "RPBE": 8.6}}}}, "the lowest form, in r²SCAN": {"form": "The guest lies 2.05 Å from the nearest site, which is one of Ag.", "guest's nearest atoms' distances, Å": {"Ag": [2.33, 2.33, 2.33, 2.33, 2.33, 2.33]}, "guest's Bader charge, e": -0.76, "guest's Bader volume, Å³": 9.3, "quanta of the guest's vibrations, meV": [33, 33, 33], "relaxation volume, Å³": 14.6, "strain energy of the fixed cell, eV": 0.04, "atoms around the guest (x y z from it, Å)": "Ag 0.00 0.00 -2.33; Ag 0.00 0.00 2.33; Ag -2.33 0.00 0.00; Ag 2.33 0.00 0.00; Ag 0.00 -2.33 0.00; Ag 0.00 2.33 0.00; Ag -2.06 -2.06 -2.06; Ag -2.06 2.06 -2.06"}, "the highest saddle for travel in all three dimensions, in r²SCAN": {"on a hop in which": "the guest moves 1.77 Å", "form": "The guest lies 1.68 Å from the nearest site, which is one of Ag.", "guest's nearest atoms' distances, Å": {"Ag": [2.17, 2.17, 2.17, 2.49]}, "guest's Bader charge, e": -0.74, "guest's Bader volume, Å³": 9.9, "quanta of the guest's vibrations across the path, meV": [44, 44], "relaxation volume, Å³": 17.0, "strain energy of the fixed cell, eV": 0.05, "atoms around the guest (x y z from it, Å)": "Ag -0.86 0.86 1.79; Ag 1.79 0.86 -0.86; Ag -0.86 -1.79 -0.86; Ag 1.44 -1.44 1.44; Ag -0.66 0.66 -2.74; Ag -2.74 0.66 -0.66; Ag -0.66 2.74 -0.66; Ag 1.40 -1.40 -2.73; Ag -2.73 -1.40 1.40; Ag 1.40 2.73 1.40"}, "path": {"about": "These hops can be repeated without end, with any steps between forms that differ by under 0.35 Å, which are taken to have no barrier and aren't listed. Energies here are r²SCAN's with the quicker settings, which can be 0.1 eV or more off, over form A, which is the lowest. A form with no energy wasn't fully relaxed in DFT, and its shape may be a learned potential's.", "forms": {"A": {"energy, eV": 0.0, "form": "The guest lies 2.05 Å from the nearest site, which is one of Ag.", "guest's nearest atoms' distances, Å": {"Ag": [2.33, 2.33, 2.33, 2.33, 2.33, 2.33]}}, "B": {"energy, eV": null, "form": "The guest lies 1.77 Å from the nearest site, which is one of Ag.", "guest's nearest atoms' distances, Å": {"Ag": [2.18, 2.18, 2.18, 2.18]}}}, "hops": [{"from": "A", "to": "B", "in which": "the guest moves 1.77 Å", "top, eV": 0.32}, {"from": "B", "to": "A", "in which": "the guest moves 1.77 Å", "top, eV": 0.32}]}, "run_times": ["a perfect crystal, relaxed in r²SCAN in VASP, 3 runs (1 atoms): 24 to 101 s each on 32 vCPUs (AMD EPYC).", "a perfect crystal, relaxed in PBEsol in VASP, 2 runs (1 atoms): 40 to 52 s each on 32 vCPUs (AMD EPYC).", "a perfect crystal, relaxed in RPBE in VASP, 2 runs (1 atoms): 54 s each on 32 vCPUs (AMD EPYC).", "a perfect crystal, relaxed in r²SCAN+rVV10 in VASP, 2 runs (1 atoms): 99 to 155 s each on 32 vCPUs (AMD EPYC, Intel Xeon).", "a reference gas, relaxed in r²SCAN in VASP, with its vibrations, 3 runs (2 atoms): 197 to 355 s each on 16 vCPUs (AMD EPYC, Intel Xeon).", "a reference gas, relaxed in PBEsol in VASP, with its vibrations, 3 runs (2 atoms): 142 to 195 s each on 16 vCPUs (AMD EPYC, Intel Xeon).", "a reference gas, relaxed in RPBE in VASP, with its vibrations, 3 runs (2 atoms): 90 to 153 s each on 16 vCPUs (AMD EPYC).", "a reference gas, relaxed in r²SCAN+rVV10 in VASP, with its vibrations, 3 runs (2 atoms): 550 to 829 s each on 16 vCPUs (AMD EPYC).", "single points in r²SCAN and r²SCAN+rVV10 in VASP, with Bader charges by critic2, and r²SCAN's levels on the fine mesh, 3 runs (108 to 109 atoms): 1,572 to 4,397 s each on 32 vCPUs (AMD EPYC, Intel Xeon).", "a PBEsol single point in VASP, on the coarse mesh, 3 runs (108 to 109 atoms): 641 to 698 s each on 16 vCPUs (AMD EPYC, Intel Xeon).", "a RPBE single point in VASP, on the coarse mesh, 3 runs (108 to 109 atoms): 814 to 1,301 s each on 16 vCPUs (AMD EPYC).", "a search for forms and paths with the learned potential PET-MAD-S 1.6, which only proposes structures (109 atoms): 484 s on 8 vCPUs (Intel Xeon).", "a search for forms and paths with the learned potential PET-OMat-S 1.0, which only proposes structures (109 atoms): 255 s on 8 vCPUs (Intel Xeon).", "the choice of the next runs, with any further paths from the learned potential PET-MAD-S 1.6, 3 runs: 3 s each on 4 vCPUs (AMD EPYC).", "a r²SCAN single point in VASP, to screen a proposed structure, 3 runs (109 atoms): 560 to 744 s each on 16 vCPUs (AMD EPYC, Intel Xeon).", "a r²SCAN relaxation in VASP, with the guest's force constants (109 atoms): 1,425 s on 32 vCPUs (AMD EPYC).", "a r²SCAN search for a saddle in VASP, with the guest's force constants and a descent to its ends (109 atoms): 3,525 s on 32 vCPUs (AMD EPYC).", "PBEsol single points in VASP, with and without spin, 2 runs (109 atoms): 1,478 to 1,603 s each on 16 vCPUs (AMD EPYC)."]}